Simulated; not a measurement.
{"reaction": "Ir(Me-amd)(CO) + HI → IrH(Me-amd)I(CO)", "what": "Oxidative addition in the gas: the metal inserts into the I–H bond of HI.", "abbreviations": {"Me-amd": "N,N'-dimethylacetamidinate, C4H9N2"}, "about": "One reaction of two uncharged molecules in the gas. The first is a precursor for atomic layer or chemical vapour deposition, a fragment of one or the product of its earlier exchanges, and the other a co-reactant, etchant, by-product or radical that it may meet. Such reactions run where doses overlap, and are only analogues of those on a surface. The reaction was listed by rule, so the same pair may react faster in another way, and its molecules may never have been made. Each is taken as a monomer, though some, such as BH3 and many of Al's, dimerise. Formulas show which atoms are joined, and no multiple bonds.", "method": {"program": "PySCF 2.15.1, in Gaussian basis sets with density fitting. Elements beyond Kr have scalar-relativistic core potentials, and lighter ones no relativity.", "search": "The learned potential OrbMol-v2 searched each molecule's shapes, conformers and spins. It sought the path from random guesses with the bonds half made, and by drawing the free molecules together, and followed each saddle down on both sides. Isomers of one complex are taken to interconvert freely.", "structures": "The lowest few forms of each molecule and the lowest path's saddles were relaxed in ωB97X-D3(BJ), in def2-TZVP with def2-SVP on C and H. So were that path's intermediates, and the reactants' complex and the deepest one where the potential binds them by over 34 kJ/mol, in one whole spin. That functional also gave the harmonic vibrations (by finite differences), the dipoles, the Mayer bond orders and the Hirshfeld charges, whose free atoms are spherical, spin-restricted Hartree–Fock ones.", "energies": "Single points on those structures in def2-TZVPD, with no counterpoise correction. ωB97M-V is the main method, and each molecule has the spin that is lowest in it. Open shells are unrestricted, and so is a singlet saddle, pair's complex or molecule with a partly filled d shell, where ωB97X-D3(BJ) finds that lower. Those states were tested for stability only in that functional, from which the others start. The d⁰ molecules of Cr, Ru and Os were tested too, unless a doubt says otherwise, but are taken as open shells only where all four functionals prefer that by 8 kJ/mol or more, since exact exchange favours it. Other singlet molecules are restricted and untested. r²SCAN has no exact exchange, and usually puts barriers too low. Spin–orbit coupling is left out, but for the levels of free O, OH and halogen atoms, which are from separate first-order PBE0 runs in our DFT code.", "thermal_terms": "Ideal gases at 1 bar, of rigid rotors with unscaled harmonic vibrations, each in one conformer. The entropy of modes under about 100 cm⁻¹ is damped by Grimme's formula. All the methods share these terms.", "rates": "Transition-state theory from the free reactants over each saddle, with Eckart's tunnelling. That is in series with their meeting, as hard spheres 5 Å across, and with the products' parting, by detailed balance with such a meeting (or for a single product, with its falling apart at kT/h). They're forward rates, in the limit of high pressure, with any complex in a steady state. An error of 10 kJ/mol changes one eightfold at 300 °C. The shared entropies' error can be tenfold too, and isn't in the spread."}, "known_errors": ["Against measurements on small molecules, ωB97M-V missed three of our five marks. Its reaction enthalpies are off by 7 kJ/mol on average (8%) in 27 cases with no transition metal, which passed, and by 20 (24%) in 14 with one, which missed. Its 16 rates of abstraction are off threefold on average, which passed. Its 12 other rates are off twentyfold, and their changes between like cases by 106%, which missed. The worst are its only two of transition metals: Ti(NMe2)4 with NH3 is ten million times too slow, for no known reason, and Fe(CO)4 with H2, which changes spin, 20,000 times too fast. Its 20 activation energies are off by 7 kJ/mol (42%), which missed. In that order CCSD(T), which lacks that Ti case, is off by 6%, 16%, elevenfold, eightfold and 21%. Four more cases have no calculated rate. Nearly all the rates are of silanes and germanes, and none is of Mo, W, Ru, Rh or Ir, nor of an exchange between centres, a silylation, an addition to an oxo or a transfer of O.", "In 47 random cases with a rate, most of them small, a separate search from other random starts gave one over ten times higher in 1 (2%), by 300,000 times, and over ten times lower in 2.", "DFT refines only the potential's lowest saddle for a stage, unless that fails. "], "molecules": {"Ir(Me-amd)(CO)": {"spin": "singlet", "charges_e": ["Ir +0.06"], "dipole_D": 4.71, "symmetry_number": 1}, "HI": {"spin": "singlet", "reacting_bonds": ["I–H 1.61 Å, order 0.99"], "charges_e": ["I -0.06"], "dipole_D": 0.51, "symmetry_number": 1}, "IrH(Me-amd)I(CO)": {"spin": "singlet", "reacting_bonds": ["Ir–I 2.59 Å, order 0.84", "Ir–H 1.53 Å, order 0.96"], "charges_e": ["Ir +0.20"], "dipole_D": 7.06, "symmetry_number": 1}}, "the_parted_bond_in_the_product": "I–H 3.20 Å, order 0.03", "reaction_enthalpy_at_298_K_kJ_mol": {"ωB97M-V": -247.7, "PW6B95-D3(BJ)": -242.4, "PBE0-D3(BJ)": -254.7, "r²SCAN-D4": -257.2, "range": "14.8 kJ/mol, 6% of their mean size", "signs": "agree"}, "of_which_zero_point_kJ_mol": 11.0, "reaction_entropy_at_298_K_J_mol_K": -156.4, "ωB97M-V_reaction_free_energy_at_1_bar_kJ_mol": {"100 °C": -189.0, "200 °C": -172.9, "300 °C": -156.9, "400 °C": -141.0}, "paths": [{"whole_spin": "singlet", "tries": 80, "path": "The lowest found. A lower one may exist.", "stages": [{"no_barrier": "On the potential the free reactants can fall together into the product with no barrier. ωB97X-D3(BJ) single points at 25 places on that approach, from +4 to -287 kJ/mol over those molecules in their lowest spins, show none over 4 kJ/mol, though one between two of them wouldn't show, and that functional and basis tend to bind more than ωB97M-V does."}], "lowest_complexes_found": [{"what": "the reactants' complex", "enthalpy_over_the_free_reactants_at_298_K_kJ_mol": {"ωB97M-V": -109.2, "PW6B95-D3(BJ)": -110.1, "PBE0-D3(BJ)": -118.3, "r²SCAN-D4": -115.1, "range": "9.1 kJ/mol, 8% of their mean size", "signs": "agree"}, "entropy_at_298_K_J_mol_K": -144.6, "parting": ["I–H 1.62 Å, order 0.93"], "forming": ["Ir–I 2.56 Å, order 0.67", "Ir–H 3.35 Å, order 0.03"], "charge_on_the_first_reactants_atoms_e": -0.23}]}], "rates": {"no_saddle": "The methods enter only by the reaction's free energy, so their agreement says nothing of the rate's error.", "°C": [100, 200, 300, 400], "log10_rate_constant_cm3_per_molecule_and_s": {"hard spheres": [-9.6, -9.6, -9.5, -9.5]}, "ωB97M-V_log10_chance_per_collision": [0.0, 0.0, 0.0, 0.0], "ωB97M-V_limited_at_300_°C_by": "the reactants' meeting, so this is only a ceiling, and the need to line up can make the real rate far lower"}, "doubts": ["A single product has to lose its energy in collisions, so at a reactor's low pressure the rate can be far lower, or the product may fall apart in another way."], "run_times": ["search over shapes, conformers and spins, with the learned potential OrbMol-v2, 3 runs (2 to 20 atoms): 7 to 131 s each on 4 vCPUs (AMD EPYC, Intel Xeon).", "ωB97X-D3(BJ) relaxations and vibrations, and single points in four functionals, in PySCF (18 atoms): 2,534 s on 8 vCPUs (AMD EPYC).", "ωB97X-D3(BJ) relaxations and vibrations, and single points in four functionals, in PySCF (2 atoms): 11 s on 4 vCPUs (AMD EPYC).", "ωB97X-D3(BJ) relaxations and vibrations, and single points in four functionals, in PySCF (20 atoms): 3,359 s on 16 vCPUs (Intel Xeon).", "search for a reaction's path, with the learned potential OrbMol-v2 (20 atoms): 538 s on 16 vCPUs (AMD EPYC).", "ωB97X-D3(BJ) single points along a path, in PySCF (20 atoms): 988 s on 16 vCPUs (AMD EPYC).", "ωB97X-D3(BJ) relaxation of a complex, its vibrations, and single points in four functionals, in PySCF (20 atoms): 1,470 s on 16 vCPUs (AMD EPYC)."]}